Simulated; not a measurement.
{"formula": "BaGdF5", "space_group": "C2/c", "property": "Bader charges", "method": {"name": "r²SCAN, with Bader's analysis of the density", "program": "our DFT code", "known_error": "In our tests on over 100 crystals, our DFT code's and VASP's mean charges of an element differed by 0.01 e in the median, and by about 0.3 e at most, in perchlorates, where our DFT code's match a calculation with all the electrons."}, "notes": ["A Bader charge is not an oxidation state: in a salt it's usually smaller, and in an alloy it also counts how the atoms share the space.", "Our own script averages the atoms' charges, and gives any maximum of the density on a bond between two like atoms of a non-metal or metalloid to those atoms.", "The remaining notes are on the crystal's structure and ground state.", "The gap of a halide in r²SCAN is typically 25 to 35% too narrow, by our tests.", "r²SCAN can choose the wrong magnetic order, or give one to a crystal that really has none."], "caution": "The crystal's structure or ground state is in some doubt; see the notes after the results.", "structure": {"cell": {"a": 4.453, "b": 16.323, "c": 5.929, "beta": 92.72}, "sites": [["Ba", "4e", 0, 0.1738, 0.25], ["Gd", "4e", 0, 0.4255, 0.25], ["F", "4e", 0, 0.8798, 0.25], ["F", "8f", 0.0107, 0.3145, 0.008], ["F", "8f", 0.2291, 0.4642, 0.5956]], "relaxed_in": "r²SCAN", "starting_structure": "a guess, made by putting other elements into another crystal's structure, and relaxing or resizing it with learned potentials"}, "values": {"mean_charges_e": {"Ba": 1.74, "Gd": 2.35, "F": -0.82}, "mean_basin_volumes_Å3": {"Ba": 23.2, "Gd": 13.6, "F": 14.2}}, "ground_state": {"method": "r²SCAN", "program": "our DFT code", "energy_above_hull_meV_per_atom": 0, "magnetic_order": "ferromagnetic", "kind_of_order_is_decided_in_this_method": false}, "notes_on_the_results": {"notes": ["The remaining notes are on the crystal's structure and ground state.", "The magnetic order is undecided, since the lowest states are too close to rank with confidence.", "The gap depends on the order: in r²SCAN and on the same k-points, another state, with opposed spins and no net moment, has a gap that is 0.09 eV wider."]}, "run_times": {"this_property": ["Our DFT code, r²SCAN single point with Bader charges (14 atoms, 200 k-points, spin-polarised): 47 s on 16 vCPUs (Intel Xeon)."]}}